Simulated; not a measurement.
{"series": "N replaced by 3 F, on a rearranged form of amorphous Si₃N₄ with F and NH", "what_changes": "the coverage", "about": "These values are gathered from the members' own records, and the series may have further members that aren't given here. A pair of members is compared in the methods that have both. The methods disagree on it if two put it in opposite orders, each by more than any stated margin, and it's otherwise too close to tell if one is within that margin. Signs are counted likewise. A percentage is null where the mean size is within the margin. Agreement between methods doesn't show that they're right.", "quantities": [{"quantity": "the mean energy of N(surface) + 3 HF(g) → 3 F(surface) + NH₃(g), in eV", "methods_and_checks": ["r²SCAN+rVV10, on the lowest structures that a search on learned potentials and DFT's relaxations found. A mean or a change counts from the starting surface. RPBE, rev-vdW-DF2 and HSE06 are single points on the r²SCAN+rVV10 structures and lattice, and of those only rev-vdW-DF2 has dispersion. The cell keeps the untreated lattice, so a modified layer can be strained. Energies have no zero-point, thermal or spin–orbit terms, and none is a barrier. These values haven't been checked against measurements. The starting surface is a rearranged form, which a search with nothing added found below the surface as it was first made."], "members": [{"member": "0.9 per nm²", "note": "Back bonds broken in the cell, besides those of the atoms that were exchanged: 1. Added atoms that lie beneath a neighbour: 0.", "r²SCAN+rVV10": -4.97, "RPBE": -3.73, "rev-vdW-DF2": -4.39, "HSE06": -4.35}, {"member": "1.7 per nm²", "note": "Back bonds broken in the cell, besides those of the atoms that were exchanged: 1. Added atoms that lie beneath a neighbour: 0. Atoms other than H, N, O, S and halogens that lie over 1.2 Å from the starting places that they best match: 1 Si (up to 2.0 Å).", "r²SCAN+rVV10": -4.76, "RPBE": -3.79, "rev-vdW-DF2": -4.21, "HSE06": -4.28}, {"member": "2.6 per nm²", "note": "Back bonds broken in the cell, besides those of the atoms that were exchanged: 1. Added atoms that lie beneath a neighbour: 0. Atoms other than H, N, O, S and halogens that lie over 1.2 Å from the starting places that they best match: 3 Si (up to 2.1 Å; 1 lifted by over 1.5 Å, and at most 1.6).", "r²SCAN+rVV10": -4.22, "RPBE": -3.36, "rev-vdW-DF2": -3.72, "HSE06": -3.77}, {"member": "3.4 per nm²", "note": "Back bonds broken in the cell, besides those of the atoms that were exchanged: 2 (1 of them to the starting surface's bridging OH, NHₓ or F). Added atoms that lie beneath a neighbour: 1. Atoms other than H, N, O, S and halogens that lie over 1.2 Å from the starting places that they best match: 4 Si (up to 5.2 Å; 2 lifted by over 1.5 Å, and at most 2.7). New bonds among the surface's own atoms: 1 Si–N.", "r²SCAN+rVV10": -4.24, "RPBE": -3.5, "rev-vdW-DF2": -3.79, "HSE06": -3.83}, {"member": "5.2 per nm²", "note": "Back bonds broken in the cell, besides those of the atoms that were exchanged: 5. Added atoms that lie beneath a neighbour: 0. Atoms other than H, N, O, S and halogens that lie over 1.2 Å from the starting places that they best match: 7 Si (up to 4.6 Å; 2 lifted by over 1.5 Å, and at most 2.4). New bonds among the surface's own atoms: 3 Si–N.", "r²SCAN+rVV10": -3.65, "RPBE": -2.87, "rev-vdW-DF2": -3.2, "HSE06": -3.22}], "agreement": {"margin": 0.03, "all methods": {"on_each_member's_sign": {"agree": 5, "disagree": 0}, "on_each_pair's_order": {"agree": 8, "disagree": 1, "too_close_to_tell": 1}}, "RPBE against r²SCAN+rVV10": {"on_each_member's_sign": {"agree": 5, "disagree": 0}, "on_each_pair's_order": {"agree": 8, "disagree": 1, "too_close_to_tell": 1}, "mean_difference": 0.918, "mean_absolute_difference_as_percent_of_the_mean_size": 21.0, "mean_absolute_difference_in_changes_between_members_as_percent_of_their_mean_size": 37.4}, "rev-vdW-DF2 against r²SCAN+rVV10": {"on_each_member's_sign": {"agree": 5, "disagree": 0}, "on_each_pair's_order": {"agree": 9, "disagree": 0, "too_close_to_tell": 1}, "mean_difference": 0.506, "mean_absolute_difference_as_percent_of_the_mean_size": 11.6, "mean_absolute_difference_in_changes_between_members_as_percent_of_their_mean_size": 11.3}, "HSE06 against r²SCAN+rVV10": {"on_each_member's_sign": {"agree": 5, "disagree": 0}, "on_each_pair's_order": {"agree": 9, "disagree": 0, "too_close_to_tell": 1}, "mean_difference": 0.478, "mean_absolute_difference_as_percent_of_the_mean_size": 10.9, "mean_absolute_difference_in_changes_between_members_as_percent_of_their_mean_size": 14.8}}}, {"quantity": "the rise of the vacuum level over the slab's inside, in eV", "methods_and_checks": ["r²SCAN+rVV10, on the lowest structures that a search on learned potentials and DFT's relaxations found. A mean or a change counts from the starting surface. RPBE, rev-vdW-DF2 and HSE06 are single points on the r²SCAN+rVV10 structures and lattice, and of those only rev-vdW-DF2 has dispersion. The cell keeps the untreated lattice, so a modified layer can be strained. Energies have no zero-point, thermal or spin–orbit terms, and none is a barrier. These values haven't been checked against measurements. The starting surface is a rearranged form, which a search with nothing added found below the surface as it was first made. A rebuilt layer's shift of levels depends on the structure that its search ended in, which all the methods share. In 76 such layers a second search moved it by a mean 22% (0.24 eV) in r²SCAN+rVV10, and by up to 2 eV, with a change of sign. It moved 78 plain overlayers' shifts by a mean 4%, and seven of those by 0.05 to 0.5 eV."], "members": [{"member": "0.9 per nm²", "r²SCAN+rVV10": 0.68, "RPBE": 0.65, "rev-vdW-DF2": 0.65, "HSE06": 0.7}, {"member": "1.7 per nm²", "r²SCAN+rVV10": 0.42, "RPBE": 0.41, "rev-vdW-DF2": 0.4, "HSE06": 0.45}, {"member": "2.6 per nm²", "r²SCAN+rVV10": 0.57, "RPBE": 0.56, "rev-vdW-DF2": 0.54, "HSE06": 0.6}, {"member": "3.4 per nm²", "r²SCAN+rVV10": 0.71, "RPBE": 0.7, "rev-vdW-DF2": 0.68, "HSE06": 0.75}, {"member": "5.2 per nm²", "r²SCAN+rVV10": 1.16, "RPBE": 1.12, "rev-vdW-DF2": 1.09, "HSE06": 1.22}], "agreement": {"margin": 0.03, "all methods": {"on_each_member's_sign": {"agree": 5, "disagree": 0}, "on_each_pair's_order": {"agree": 9, "disagree": 0, "too_close_to_tell": 1}}, "RPBE against r²SCAN+rVV10": {"on_each_member's_sign": {"agree": 5, "disagree": 0}, "on_each_pair's_order": {"agree": 9, "disagree": 0, "too_close_to_tell": 1}, "mean_difference": -0.02, "mean_absolute_difference_as_percent_of_the_mean_size": 2.8, "mean_absolute_difference_in_changes_between_members_as_percent_of_their_mean_size": 4.9}, "rev-vdW-DF2 against r²SCAN+rVV10": {"on_each_member's_sign": {"agree": 5, "disagree": 0}, "on_each_pair's_order": {"agree": 9, "disagree": 0, "too_close_to_tell": 1}, "mean_difference": -0.036, "mean_absolute_difference_as_percent_of_the_mean_size": 5.1, "mean_absolute_difference_in_changes_between_members_as_percent_of_their_mean_size": 6.2}, "HSE06 against r²SCAN+rVV10": {"on_each_member's_sign": {"agree": 5, "disagree": 0}, "on_each_pair's_order": {"agree": 9, "disagree": 0, "too_close_to_tell": 1}, "mean_difference": 0.036, "mean_absolute_difference_as_percent_of_the_mean_size": 5.1, "mean_absolute_difference_in_changes_between_members_as_percent_of_their_mean_size": 5.6}}}, {"quantity": "the energy to take off SiF₄(g), in eV", "methods_and_checks": ["r²SCAN+rVV10. Each value is one local removal from the lowest structure that a search found, with ligands from within 5 Å. What stays behind was only relaxed, so a value is an upper bound, and can jump by several eV between members with the atom that was within reach and how well its hole heals. All the methods share those structures, so their agreement doesn't make such a jump a trend in etching. None has been checked against a measurement. RPBE, rev-vdW-DF2 and HSE06 are single points on the r²SCAN+rVV10 structures and lattice, and of those only rev-vdW-DF2 has dispersion. The cell keeps the untreated lattice, so a modified layer can be strained. Energies have no zero-point, thermal or spin–orbit terms, and none is a barrier."], "members": [{"member": "0.9 per nm²", "note": "Bonds cut: 2 Si–N and 2 Si–F. It had 2 of its 4 ligands, and took 2 from other atoms.", "r²SCAN+rVV10": 3.89, "RPBE": 2.35, "rev-vdW-DF2": 3.38, "HSE06": 3.21}, {"member": "1.7 per nm²", "note": "Bonds cut: 2 Si–N and 2 Si–F. It had 2 of its 4 ligands, and took 2 from other atoms. With the rest in its lowest known form it would be 4.17 eV in r²SCAN+rVV10.", "r²SCAN+rVV10": 4.83, "RPBE": 3.21, "rev-vdW-DF2": 4.23, "HSE06": 4.22}, {"member": "2.6 per nm²", "note": "Bonds cut: 2 Si–N and 2 Si–F. It had 2 of its 4 ligands, and took 2 from other atoms. With the rest in its lowest known form it would be 3.36 eV in r²SCAN+rVV10.", "r²SCAN+rVV10": 5.48, "RPBE": 3.41, "rev-vdW-DF2": 4.83, "HSE06": 4.74}, {"member": "3.4 per nm²", "note": "Bonds cut: 1 Si–N and 1 Si–F. It had 3 of its 4 ligands, and took 1 from other atoms. With the rest in its lowest known form it would be 1.46 eV in r²SCAN+rVV10.", "r²SCAN+rVV10": 2.75, "RPBE": 1.44, "rev-vdW-DF2": 2.39, "HSE06": 2.14}, {"member": "5.2 per nm²", "note": "Bonds cut: 1 Si–N and 1 Si–F. It had 3 of its 4 ligands, and took 1 from other atoms. With the rest in its lowest known form it would be 2.13 eV in r²SCAN+rVV10.", "r²SCAN+rVV10": 2.7, "RPBE": 1.05, "rev-vdW-DF2": 2.26, "HSE06": 1.94}], "agreement": {"margin": 0.03, "all methods": {"on_each_member's_sign": {"agree": 5, "disagree": 0}, "on_each_pair's_order": {"agree": 10, "disagree": 0}}, "RPBE against r²SCAN+rVV10": {"on_each_member's_sign": {"agree": 5, "disagree": 0}, "on_each_pair's_order": {"agree": 10, "disagree": 0}, "mean_difference": -1.64, "mean_absolute_difference_as_percent_of_the_mean_size": 41.7, "mean_absolute_difference_in_changes_between_members_as_percent_of_their_mean_size": 21.3}, "rev-vdW-DF2 against r²SCAN+rVV10": {"on_each_member's_sign": {"agree": 5, "disagree": 0}, "on_each_pair's_order": {"agree": 10, "disagree": 0}, "mean_difference": -0.512, "mean_absolute_difference_as_percent_of_the_mean_size": 13.0, "mean_absolute_difference_in_changes_between_members_as_percent_of_their_mean_size": 9.7}, "HSE06 against r²SCAN+rVV10": {"on_each_member's_sign": {"agree": 5, "disagree": 0}, "on_each_pair's_order": {"agree": 10, "disagree": 0}, "mean_difference": -0.68, "mean_absolute_difference_as_percent_of_the_mean_size": 17.3, "mean_absolute_difference_in_changes_between_members_as_percent_of_their_mean_size": 5.6}}}]}